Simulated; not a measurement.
{"property": "wetting of a surface by a metal: the energies of its first pseudomorphic layers", "metal": "Cu", "substrate": "V(100)", "series": ["Whole layers on V(100), by the metal", "Whole layers of Cu, by the substrate"], "slab": "The slab was cut from the bulk crystal, and its lowest 2 atoms are held. Its cell has 10 atoms.", "method": "Plane-wave PAW DFT, with a dipole correction, a 16×16 k-mesh shifted off Γ and 0.15 eV of Gaussian smearing, from which the energies are extrapolated to none. r²SCAN+rVV10 (cutoff 450 eV) chose the structures. PBEsol (420 eV), rev-vdW-DF2 (420 eV) and RPBE (420 eV) relaxed those again wherever they give a value, with no wider search. Each of these has its own lattice constant. In the DFT code each final energy had a search for lower electronic states with collinear spins, which doesn't try every magnetic order. There is no spin–orbit, zero-point or thermal term, and no vibrations were calculated. The free atom is in each method's lowest state, which needn't be the real atom's.", "search": "Each layer has one atom in the face's smallest cell. It was relaxed from each deep hollow of the best stack so far. Each method then relaxed the best again from a shifted start with no symmetry, while the other places may be saddles. The buried layer began as the first, with its atom and the substrate's top one swapped. The face's smallest cell allows nothing with a longer period, such as a slightly denser or looser layer, a dislocation, a ripple, or an alloy or antiferromagnetic order within a layer, any of which could lie lower. The clean face is unreconstructed too, which favours wetting where the real one reconstructs.", "definitions": "A layer's energy is the best stack's with it less the best without it, for each atom, over the unstrained bulk metal. If the first is negative, a whole layer is lower than large islands on this bare surface, so the metal wets it in equilibrium. If it's positive, this pseudomorphic layer alone doesn't wet.", "known_errors": "This method missed our own mark against measurements. In r²SCAN+rVV10 the first layer's sign gave the observed growth in 29 of 35 pairs, and wrongly said 'wets' in 1 and 'does not wet' in 5, while guessing that metals alone are wetted gets 29. Most of the latter misses are cobalt's. Real growth needn't be in equilibrium, and no nitride or carbide was among those pairs. On twelve of their own faces, metals' layers, which should be zero, were within 0.04 eV of it (about 1% of their cohesive energies). The smallest cell can hold a layer that isn't stable. Growing a stack layer by layer can miss a lower one. ", "doubts": ["Some of these results are doubtful; see the notes after them."], "layers'_energies_over_the_bulk_metal_eV": {"layer 1": {"r²SCAN+rVV10": -0.11, "PBEsol": -0.17, "rev-vdW-DF2": -0.24, "RPBE": -0.26}, "layer 2": {"r²SCAN+rVV10": -0.12, "PBEsol": -0.1, "rev-vdW-DF2": -0.09, "RPBE": -0.1}, "layer 3": {"r²SCAN+rVV10": 0.09, "PBEsol": 0.09, "rev-vdW-DF2": 0.07, "RPBE": 0.07}}, "agreement_on_the_sign": {"layer 1": "all 4 methods agree", "layer 2": "all 4 methods agree", "layer 3": "all 4 methods agree"}, "first_layer's_change_of_the_surface_energy_J_per_m2": {"r²SCAN+rVV10": -0.2, "PBEsol": -0.31, "rev-vdW-DF2": -0.44, "RPBE": -0.46}, "first_layer's_binding_against_free_atoms_eV": {"r²SCAN+rVV10": 4.25, "PBEsol": 4.25, "rev-vdW-DF2": 3.84, "RPBE": 3.3}, "first_layer_buried_under_the_substrate's_top_layer_over_lying_on_it_eV": {"r²SCAN+rVV10": 0.48, "PBEsol": 0.97, "rev-vdW-DF2": 0.99, "RPBE": 0.87}, "free_atom's_unpaired_electrons": {"r²SCAN+rVV10": 1.0, "PBEsol": 1.0, "rev-vdW-DF2": 1.0, "RPBE": 1.0}, "bulk_metal_cohesive_energy_eV": {"r²SCAN+rVV10": 4.14, "PBEsol": 4.08, "rev-vdW-DF2": 3.6, "RPBE": 3.04}, "in_r²SCAN+rVV10": {"surface_cell_ang": [[2.975, 0.0], [0.0, 2.975]], "bulk_metal": "fcc, with a = 3.561 Å", "principal_strains_of_the_layers_percent": {"against its own fcc (100)": [18.2, 18.2], "against bcc (100) at the same volume per atom": [5.3, 5.3]}, "clean_slab": {"work_function_eV": 3.85}, "with 1 layer": {"neighbours_beneath_from_the_first_layer_up": ["4 V at 2.57 Å and 1 V at 2.85 Å, and straight above V at a depth of 2.85 Å"], "bader_charges_from_the_first_layer_up_e": [-0.48], "Hirshfeld_moments_from_the_first_layer_up_muB": [0.0], "top_layer's_d_band_centre_within_-10_to_8_eV_of_the_Fermi_level_eV": -2.82, "work_function_eV": 4.63, "atoms_ang": ["V 0.000 0.000 2.000", "V 1.488 1.488 3.488", "V 0.000 0.000 4.962", "V 1.487 1.488 6.474", "V -0.001 0.000 7.954", "V 1.487 1.488 9.441", "V 0.001 0.000 10.917", "V 1.490 1.488 12.442", "V 0.005 0.000 13.913", "V 1.496 1.488 15.291", "Cu 2.984 2.975 16.762"]}, "with 2 layers": {"neighbours_beneath_from_the_first_layer_up": ["4 V at 2.57 Å and 1 V at 2.85 Å, and straight above V at a depth of 2.85 Å", "4 Cu at 2.43 Å and 1 V at 2.68 Å, and straight above V at a depth of 2.68 Å"], "bader_charges_from_the_first_layer_up_e": [-0.45, -0.07], "Hirshfeld_moments_from_the_first_layer_up_muB": [0.0, 0.0], "top_layer's_d_band_centre_within_-10_to_8_eV_of_the_Fermi_level_eV": -2.53, "work_function_eV": 3.88, "atoms_ang": ["V 0.000 0.000 2.000", "V 1.488 1.488 3.488", "V 0.002 0.000 4.963", "V 1.494 1.488 6.474", "V 0.010 0.000 7.956", "V 1.500 1.488 9.441", "V 0.016 0.000 10.913", "V 1.506 1.488 12.446", "V 0.020 0.000 13.913", "V 1.509 1.488 15.294", "Cu 2.996 2.975 16.767", "Cu 4.484 4.463 17.976"]}, "with 3 layers": {"neighbours_beneath_from_the_first_layer_up": ["4 V at 2.57 Å and 1 V at 2.86 Å, and straight above V at a depth of 2.86 Å", "4 Cu at 2.48 Å and 1 V at 2.80 Å, and straight above V at a depth of 2.80 Å", "4 Cu at 2.44 Å and 1 Cu at 2.55 Å, and straight above Cu at a depth of 2.55 Å"], "bader_charges_from_the_first_layer_up_e": [-0.43, -0.08, 0.0], "Hirshfeld_moments_from_the_first_layer_up_muB": [0.0, 0.0, 0.0], "top_layer's_d_band_centre_within_-10_to_8_eV_of_the_Fermi_level_eV": -2.21, "work_function_eV": 4.56, "atoms_ang": ["V 0.000 0.000 2.000", "V 1.488 1.488 3.488", "V 0.000 0.000 4.962", "V 1.486 1.488 6.474", "V -0.002 0.000 7.958", "V 1.484 1.488 9.444", "V -0.004 0.000 10.919", "V 1.482 1.488 12.446", "V -0.006 0.000 13.910", "V 1.482 1.488 15.297", "Cu 2.969 2.975 16.772", "Cu 4.457 4.463 18.094", "Cu 5.944 5.950 19.326"]}, "with the buried layer": {"top_atoms_ang": ["V 1.495 1.488 12.426", "V 0.009 0.000 13.809", "Cu 1.497 1.488 15.259", "V 2.985 2.975 16.764"]}}, "notes_on_the_results": {"doubts": ["The clean slab is magnetic in r²SCAN+rVV10 and RPBE, which may be an artefact, and the energies there include whatever of that magnetism the metal quenches."]}, "run_times": ["r²SCAN+rVV10 relaxation of a bulk metal in the DFT code, 2 runs (1 atoms): 8 to 10 s each on 8 vCPUs (AMD EPYC).", "r²SCAN+rVV10 relaxation of a clean slab (10 atoms): 377 s on 16 vCPUs (AMD EPYC).", "r²SCAN+rVV10 relaxation of whole layers, with the search for lower states, in the DFT code, 4 runs (11 to 13 atoms): 269 to 455 s each on 8 vCPUs (AMD EPYC).", "r²SCAN+rVV10 relaxation of whole layers from a shifted start, with no symmetry, in the DFT code, 8 runs (11 to 13 atoms): 164 to 361 s each on 8 vCPUs (AMD EPYC).", "PBEsol relaxation of a bulk metal in the DFT code, 2 runs (1 atoms): 7 to 11 s each on 8 vCPUs (AMD EPYC).", "PBEsol relaxation of a clean slab (10 atoms): 21 s on 16 vCPUs (AMD EPYC).", "PBEsol relaxation of whole layers, with the search for lower states, in the DFT code, 4 runs (11 to 13 atoms): 154 to 210 s each on 8 vCPUs (AMD EPYC).", "PBEsol relaxation of whole layers from a shifted start, with no symmetry, in the DFT code, 4 runs (11 to 13 atoms): 60 to 116 s each on 8 vCPUs (AMD EPYC).", "rev-vdW-DF2 relaxation of a bulk metal in the DFT code, 2 runs (1 atoms): 8 to 11 s each on 8 vCPUs (AMD EPYC).", "rev-vdW-DF2 relaxation of a clean slab (10 atoms): 24 s on 16 vCPUs (AMD EPYC).", "rev-vdW-DF2 relaxation of whole layers, with the search for lower states, in the DFT code, 4 runs (11 to 13 atoms): 123 to 181 s each on 8 vCPUs (AMD EPYC).", "rev-vdW-DF2 relaxation of whole layers from a shifted start, with no symmetry, in the DFT code, 4 runs (11 to 13 atoms): 56 to 101 s each on 8 vCPUs (AMD EPYC).", "RPBE relaxation of a bulk metal in the DFT code, 2 runs (1 atoms): 6 to 10 s each on 8 vCPUs (AMD EPYC).", "RPBE relaxation of a clean slab (10 atoms): 34 s on 16 vCPUs (AMD EPYC).", "RPBE relaxation of whole layers, with the search for lower states, in the DFT code, 4 runs (11 to 13 atoms): 193 to 232 s each on 8 vCPUs (AMD EPYC).", "RPBE relaxation of whole layers from a shifted start, with no symmetry, in the DFT code, 4 runs (11 to 13 atoms): 101 to 211 s each on 8 vCPUs (AMD EPYC).", "r²SCAN+rVV10 single point of a clean slab, with the search for lower states, in the DFT code (10 atoms): 123 s on 16 vCPUs (AMD EPYC).", "r²SCAN+rVV10 states of a free atom in the DFT code (1 atoms): 31 s on 8 vCPUs (AMD EPYC).", "PBEsol single point of a clean slab, with the search for lower states, in the DFT code (10 atoms): 49 s on 16 vCPUs (AMD EPYC).", "PBEsol states of a free atom in the DFT code (1 atoms): 11 s on 8 vCPUs (AMD EPYC).", "rev-vdW-DF2 single point of a clean slab, with the search for lower states, in the DFT code (10 atoms): 58 s on 16 vCPUs (AMD EPYC).", "rev-vdW-DF2 states of a free atom in the DFT code (1 atoms): 23 s on 8 vCPUs (AMD EPYC).", "RPBE single point of a clean slab, with the search for lower states, in the DFT code (10 atoms): 94 s on 16 vCPUs (AMD EPYC).", "RPBE states of a free atom in the DFT code (1 atoms): 11 s on 8 vCPUs (AMD EPYC)."]}